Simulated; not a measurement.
{"series": "Adsorption of the hydrides of C, N, O and F on amorphous SiO₂ with 2.1 OSiMe₃ and 2.1 OH per nm²", "what_changes": "the element", "about": "These values are gathered from the members' own records, and the series may have further members that aren't given here. A pair of members is compared in the methods that have both. The methods disagree on it if two put it in opposite orders, each by more than any stated margin, and it's otherwise too close to tell if one is within that margin. Signs are counted likewise. A percentage is null where the mean size is within the margin. Agreement between methods doesn't show that they're right.", "quantities": [{"quantity": "adsorption energy, in eV", "methods_and_checks": ["Plane-wave PAW DFT, with one adsorbate in a periodic slab's cell. A learned potential proposed the poses, r²SCAN+rVV10 relaxed the best, and the other functionals took its lowest structure, which they relaxed again on metals and left as it was elsewhere, so another form may be lower in them. Each value is for the lowest structure found in which the adsorbate stays whole, counted from the clean slab and the free adsorbate, and is negative for binding. A member that reacted in every start, or in effect in its lowest structure, is missing. Reactions weren't searched for and no barrier was calculated, so a member with no remark on a lower product may be only metastable too. Members can also differ in their cell, as each one's coverage shows, and unlike surfaces in their slab's thickness and in how fully they're ended."], "members": [{"member": "CH4", "note": "0.7 per nm²; no bond to the surface, reaching below the outermost atoms; counted from a metastable form of the clean slab; its class is unchecked against measurements", "r²SCAN+rVV10": -0.19, "rev-vdW-DF2": -0.19, "RPBE-D3": -0.23, "HSE06-D3": -0.21, "ωB97M-V": -0.22}, {"member": "NH3", "note": "0.7 per nm²; hydrogen-bonded, reaching below the outermost atoms; counted from a metastable form of the clean slab; its class is unchecked against measurements; its own record has a doubt", "r²SCAN+rVV10": -0.69, "rev-vdW-DF2": -0.6, "RPBE-D3": -0.6, "HSE06-D3": -0.64, "ωB97M-V": -0.66}, {"member": "H2O", "note": "0.7 per nm²; hydrogen-bonded, reaching below the outermost atoms; counted from a metastable form of the clean slab; its class is unchecked against measurements; its own record has a doubt", "r²SCAN+rVV10": -0.61, "rev-vdW-DF2": -0.54, "RPBE-D3": -0.49, "HSE06-D3": -0.57, "ωB97M-V": -0.6}, {"member": "HF", "note": "0.7 per nm²; hydrogen-bonded, reaching below the outermost atoms; counted from a metastable form of the clean slab; its class is unchecked against measurements; its own record has a doubt", "r²SCAN+rVV10": -0.58, "rev-vdW-DF2": -0.52, "RPBE-D3": -0.43, "HSE06-D3": -0.53, "ωB97M-V": -0.53}], "agreement": {"margin": 0.05, "all methods": {"on_each_member's_sign": {"agree": 4, "disagree": 0}, "on_each_pair's_order": {"agree": 5, "disagree": 0, "too_close_to_tell": 1}}, "rev-vdW-DF2 against r²SCAN+rVV10": {"on_each_member's_sign": {"agree": 4, "disagree": 0}, "on_each_pair's_order": {"agree": 5, "disagree": 0, "too_close_to_tell": 1}, "mean_difference": 0.055, "mean_absolute_difference_as_percent_of_the_mean_size": 10.6, "mean_absolute_difference_in_changes_between_members_as_percent_of_their_mean_size": 18.3}, "RPBE-D3 against r²SCAN+rVV10": {"on_each_member's_sign": {"agree": 4, "disagree": 0}, "on_each_pair's_order": {"agree": 5, "disagree": 0, "too_close_to_tell": 1}, "mean_difference": 0.08, "mean_absolute_difference_as_percent_of_the_mean_size": 19.3, "mean_absolute_difference_in_changes_between_members_as_percent_of_their_mean_size": 39.2}, "HSE06-D3 against r²SCAN+rVV10": {"on_each_member's_sign": {"agree": 4, "disagree": 0}, "on_each_pair's_order": {"agree": 5, "disagree": 0, "too_close_to_tell": 1}, "mean_difference": 0.03, "mean_absolute_difference_as_percent_of_the_mean_size": 7.7, "mean_absolute_difference_in_changes_between_members_as_percent_of_their_mean_size": 14.4}, "ωB97M-V against r²SCAN+rVV10": {"on_each_member's_sign": {"agree": 4, "disagree": 0}, "on_each_pair's_order": {"agree": 5, "disagree": 0, "too_close_to_tell": 1}, "mean_difference": 0.015, "mean_absolute_difference_as_percent_of_the_mean_size": 5.8, "mean_absolute_difference_in_changes_between_members_as_percent_of_their_mean_size": 17.0}}}]}